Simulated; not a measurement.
{"material": "Pmc2₁ AlInN₂(110) [wurtzite (10-10)] on P6₃/mmc TlInS₂(0001)", "family": "junctions of semiconductors and insulators", "design": {"substrate": "TlInS2", "film": "AlInN2", "fit": 1}, "method": "One abrupt interface between two stoichiometric slabs in vacuum, at 0 K, with the film strained to the substrate. Indices are on the axes of each space group's standard setting. Each crystal was relaxed beforehand in r²SCAN+rVV10 in VASP. The learned potential PET-MAD ranked its faces and endings, and with D3 chose the arrangement, and but for magnetic metals and some other magnets set the film's thinning and inner displacements and each slab's far face, which DFT holds as they are. r²SCAN+rVV10 in our DFT code (PAW, 480 eV, dipole correction) relaxed up to 6 Å on each side of the interface, and the same atoms of each slab alone, for up to three pairs of endings. The values are those of the pair with the highest work of separation less the cost of its two cuts, which is the potential's less what the bare slabs gain in DFT. Band edges are those of the unstrained bulk crystals in HSE06, plus any spin–orbit shift from r²SCAN in VASP, lined up by the atoms' potentials in each slab's middle, and followed to the interface along any field there.", "check_against_measurements": {"summary": "The valence offsets were compared with published measurements on 103 pairs, whatever face was measured, and the conduction offsets on 40, many of them derived from measured gaps. They were 0.91 and 0.93 eV off (root mean square). Half of the valence offsets were within 0.38 eV, but 19 missed by over 1 eV, and the worst by 3.9 eV. Sorted afterwards, those with a face that is said to be made neutral by a partly filled plane, or with a warning of a field, did no better than predicting no change, and those with a gap of over 6 eV were about 1.2 eV off. The work and the dipole are unchecked. About a fifth of the library was added after this comparison: most of its magnets, ordered alloys and semimetals, every crystal of over 24 atoms, and those with Pr, Nd or a noble gas.", "properties": {"valence offset": {"bar": "missed, with a mean error in a change of 0.92 eV, against a bar of 0.35 and 1.76 for predicting no change", "least_change_taken_as_resolved": "0.95 eV"}, "conduction offset": {"bar": "missed, with a mean error in a change of 0.70 eV, against a bar of 0.35 and 1.42 for predicting no change", "least_change_taken_as_resolved": "0.95 eV"}}}, "warnings": ["Spin–orbit coupling may close or invert TlInS₂'s gap, which these edges don't allow for, so they may be out by a few tenths of an eV.", "AlInN₂ is a small ordered cell, which stands for a crystal whose mixed atoms are usually disordered. Its gap and band edges may differ from a random one's by a few tenths of an eV.", "Nothing tests how far the two crystals would react in time, or whether this interface could be grown. Other faces, endings or oxygen contents can give very different values."], "caution": "Some of these results are doubtful; see the notes after them.", "substrate": {"formula": "TlInS2", "space_group": "P6_3/mmc", "lattice_lengths_A": [3.842, 3.842, 14.867], "face": "(0001)", "cells_in_the_ending": 2, "outer_planes_before_relaxing": "Tl, S₂ at 2.3 Å", "on_the_relaxed_bare_face": "each element's outermost atom lies at a depth of 0.0 Å for Tl, 1.9 Å for S and 3.4 Å for In", "hse06_gap_eV": 0.78, "r2scan_rvv10_gap_without_spin_orbit_coupling_eV": 0.55, "spin_orbit_coupling_included": true, "bare_ionisation_energy_eV": 4.3, "bare_electron_affinity_eV": 3.51}, "film": {"formula": "AlInN2", "space_group": "Pmc2_1", "lattice_lengths_A": [3.288, 5.762, 5.368], "face": "(110)", "cells_in_the_ending": 1, "outer_planes_before_relaxing": "AlInN₂, AlInN₂ at 1.0 Å, AlInN₂ at 2.9 Å", "on_the_relaxed_bare_face": "each element's outermost atom lies at a depth of 0.0 Å for N, 0.0 Å for In and 0.4 Å for Al", "note": "The lattice lengths are the unstrained crystal's, and the bare levels the strained film's.", "hse06_gap_eV": 2.51, "r2scan_rvv10_gap_without_spin_orbit_coupling_eV": 1.75, "spin_orbit_coupling_included": true, "bare_ionisation_energy_eV": 6.05, "bare_electron_affinity_eV": 3.53}, "fit": "3 cells of AlInN₂(110) on 8 of TlInS₂(0001), with [1-10] along [01-10], in 102.3 Å² and 264 atoms; the film is strained by +0.3% and −4.6% in the plane and +1.8% along its normal", "values": {"valence_offset_eV": -0.98, "conduction_offset_eV": 0.75, "work_of_separation_J_per_m2": 0.46, "shortest_distance_across_A": 2.57, "interface_dipole_eV": 0.77, "alignment": "straddling (type I), with the lower conduction edge in TlInS₂ and the higher valence edge in TlInS₂"}, "standard_errors": {}, "definitions": {"valence_offset_eV": "The film's valence edge less the substrate's.", "conduction_offset_eV": "The film's conduction edge less the substrate's.", "work_of_separation_J_per_m2": "The energy to part the interface into two relaxed slabs, with the film still strained.", "shortest_distance_across_A": "The shortest distance between an atom of the substrate and one of the film.", "interface_dipole_eV": "How far joining raises the film's levels against the substrate's, from where a common vacuum level puts them."}, "search": ["the learned potential PET-MAD, with D3's dispersion, relaxed 32 placings, and has a work of separation of 0.43 J/m² for this one", "TlInS₂(0001) is made neutral by a partly filled outer plane, and ends, before relaxing and in 2 cells of its face, in Tl, S₂ at 2.3 Å", "AlInN₂ ends, before relaxing and in one cell of its face, in AlInN₂, AlInN₂ at 1.0 Å, AlInN₂ at 2.9 Å", "AlInN₂'s indices are on its ordered cell's axes, and its (110) is the (10-10) face of its parent wurtzite"], "other_endings": [], "bonding": "shortest distance across 2.57 Å (N–Tl, the film's atom first); contacts within 1.17 times their covalent radii and 0.7 Å of both atoms' shortest: In–Tl 2.9 per nm² at 2.82–2.94 Å", "structure": {"cell_A": [[-5.763, -3.327, 0.0], [7.684, -13.31, 0.0], [0.0, 0.0, 56.0]], "symbols": "Tl S S In In S S Tl Tl S S In In S S Tl Tl S S In In S S Tl Tl S S In In S S Tl Tl S S In In S S Tl Tl S S In In S S Tl Tl S S In In S S Tl Tl S S In In S S Tl Tl S S In In S S Tl Tl S S In In S S Tl Tl S S In In S S Tl Tl S S In In S S Tl N In Al N N Al In N N In Al N N Al In N N In Al N N Al In N N In Al N N Al In N N In Al N N Al In N N In Al N N Al In N N In Al N N Al In N N In Al N N Al In N N In Al N N Al In N N In Al N N Al In N N In Al N N Al In N N In Al N N Al In N N In Al N N Al In N N In Al N N Al In N N In Al N N Al In N N In Al N N Al In N N In Al N N Al In N N In Al N N Al In N N In Al N N Al In N N In Al N N Al In N N In Al N N Al In N", "substrate_atoms": 96, "positions_from_the_learned_potential_A": [[1.95, -12.18, 6.73], [1.91, -7.77, 8.71], [0.01, -11.08, 8.67], [5.74, -9.99, 10.13], [1.94, -9.97, 10.13], [3.86, -8.86, 11.57], [1.9, -12.21, 11.57], [1.92, -7.76, 13.85], [0.0, -11.09, 13.85], [3.84, -8.87, 16.12], [1.92, -12.2, 16.12], [0.0, -13.31, 17.56], [1.92, -9.98, 17.56], [1.92, -7.76, 19.01], [0.0, -11.09, 19.01], [3.84, -8.87, 21.28], [1.92, -12.2, 21.28], [1.87, -7.81, 23.62], [0.01, -11.14, 23.69], [5.74, -10.07, 25.13], [1.88, -9.99, 25.07], [3.79, -8.86, 26.52], [1.85, -12.25, 26.68], [-0.25, -10.99, 28.19], [0.03, -8.85, 6.73], [-0.02, -4.44, 8.71], [-1.91, -7.75, 8.67], [3.82, -6.66, 10.13], [0.02, -6.64, 10.13], [1.94, -5.53, 11.57], [-0.02, -8.88, 11.57], [0.0, -4.44, 13.85], [-1.92, -7.76, 13.85], [1.92, -5.55, 16.12], [0.0, -8.87, 16.12], [-1.92, -9.98, 17.56], [0.0, -6.65, 17.56], [0.0, -4.44, 19.01], [-1.92, -7.76, 19.01], [1.92, -5.55, 21.28], [0.0, -8.87, 21.28], [0.0, -4.44, 23.42], [-1.92, -7.83, 23.46], [3.81, -6.69, 25.0], [-0.06, -6.62, 24.85], [1.9, -5.51, 26.33], [-0.12, -8.86, 26.53], [-2.32, -7.57, 28.1], [-1.89, -5.52, 6.73], [5.75, -14.42, 8.71], [-3.83, -4.43, 8.67], [1.9, -3.34, 10.13], [-1.9, -3.32, 10.13], [0.02, -2.21, 11.57], [-1.94, -5.56, 11.57], [-1.92, -1.11, 13.85], [-3.84, -4.44, 13.85], [0.0, -2.22, 16.12], [-1.92, -5.55, 16.12], [-3.84, -6.65, 17.56], [-1.92, -3.33, 17.56], [-1.92, -1.11, 19.01], [-3.84, -4.44, 19.01], [0.0, -2.22, 21.28], [-1.92, -5.55, 21.28], [5.8, -14.33, 23.48], [-3.82, -4.38, 23.47], [1.89, -3.29, 24.86], [-1.89, -3.22, 24.87], [0.04, -2.24, 26.32], [-1.9, -5.58, 26.24], [-1.6, -3.52, 28.66], [3.87, -15.51, 6.73], [3.83, -11.1, 8.71], [1.94, -14.41, 8.67], [7.67, -13.32, 10.13], [3.86, -13.3, 10.13], [5.78, -12.19, 11.57], [3.82, -15.54, 11.57], [3.84, -11.09, 13.85], [1.92, -14.42, 13.85], [5.76, -12.2, 16.12], [3.84, -15.53, 16.12], [0.0, 0.0, 17.56], [3.84, -13.31, 17.56], [3.84, -11.09, 19.01], [1.92, -14.42, 19.01], [5.76, -12.2, 21.28], [3.84, -15.53, 21.28], [3.77, -11.1, 23.7], [1.94, -14.37, 23.64], [1.94, -16.6, 25.1], [3.93, -13.35, 25.06], [5.79, -12.23, 26.52], [-3.74, -2.24, 26.42], [2.18, -14.13, 28.63], [-1.0, -5.82, 49.26], [-1.97, -4.0, 49.25], [0.99, -2.38, 48.91], [1.98, -3.78, 49.27], [-3.88, -4.2, 48.45], [2.95, -15.86, 48.4], [5.92, -14.11, 48.38], [-0.68, -2.65, 48.2], [-2.41, -6.66, 46.47], [-3.39, -4.74, 46.39], [-0.46, -3.1, 46.32], [0.58, -4.63, 46.32], [0.48, -1.72, 45.53], [7.34, -13.36, 45.46], [4.49, -14.96, 45.4], [-2.04, -3.48, 45.32], [1.96, -4.13, 43.58], [0.96, -2.22, 43.54], [-1.86, -3.91, 43.46], [-0.84, -5.46, 43.39], [-0.92, -2.53, 42.63], [5.95, -14.17, 42.56], [3.1, -15.8, 42.47], [-3.44, -4.31, 42.43], [0.55, -4.94, 40.68], [-0.46, -3.04, 40.63], [-3.27, -4.73, 40.55], [-2.25, -6.27, 40.48], [-2.34, -3.35, 39.72], [4.53, -14.99, 39.65], [7.44, -13.29, 39.57], [0.91, -1.8, 39.52], [-0.87, -5.76, 37.77], [-1.87, -3.86, 37.73], [1.07, -2.22, 37.65], [2.1, -3.76, 37.58], [-3.75, -4.16, 36.82], [3.12, -15.81, 36.74], [6.03, -14.11, 36.66], [-0.5, -2.62, 36.62], [-2.29, -6.57, 34.88], [-3.3, -4.66, 34.8], [-0.33, -3.01, 34.74], [0.69, -4.56, 34.67], [0.6, -1.66, 33.86], [7.49, -13.29, 33.87], [4.57, -14.9, 33.79], [-1.92, -3.39, 33.75], [2.1, -4.02, 32.01], [1.06, -2.16, 31.8], [-1.75, -3.79, 31.87], [-0.74, -5.36, 31.75], [-0.85, -2.44, 30.95], [6.12, -14.17, 31.34], [3.23, -15.79, 30.82], [-3.3, -4.2, 30.91], [1.56, -10.26, 49.26], [0.6, -8.44, 49.25], [3.55, -6.81, 48.91], [4.54, -8.22, 49.27], [-1.32, -8.64, 48.45], [-2.17, -6.98, 48.4], [0.8, -5.24, 48.38], [1.88, -7.08, 48.2], [0.15, -11.09, 46.47], [-0.82, -9.17, 46.39], [2.1, -7.54, 46.32], [3.14, -9.06, 46.32], [3.05, -6.15, 45.53], [2.22, -4.49, 45.46], [-0.63, -6.09, 45.4], [0.52, -7.91, 45.32], [4.53, -8.56, 43.58], [3.52, -6.66, 43.54], [0.7, -8.35, 43.46], [1.73, -9.89, 43.39], [1.64, -6.96, 42.63], [0.83, -5.3, 42.56], [-2.03, -6.93, 42.47], [-0.87, -8.75, 42.43], [3.11, -9.38, 40.68], [2.1, -7.48, 40.63], [-0.71, -9.17, 40.55], [0.31, -10.71, 40.48], [0.22, -7.78, 39.72], [-0.59, -6.12, 39.65], [2.32, -4.42, 39.57], [3.47, -6.24, 39.52], [1.69, -10.2, 37.77], [0.69, -8.29, 37.73], [3.64, -6.66, 37.65], [4.66, -8.2, 37.58], [-1.19, -8.6, 36.82], [-2.01, -6.94, 36.74], [0.9, -5.24, 36.66], [2.06, -7.06, 36.62], [0.28, -11.02, 34.88], [-0.72, -9.11, 34.81], [2.24, -7.46, 34.76], [3.26, -9.01, 34.68], [3.16, -6.09, 33.91], [2.37, -4.42, 33.88], [-0.52, -6.06, 33.81], [0.67, -7.84, 33.76], [4.66, -8.47, 32.03], [3.59, -6.62, 31.86], [0.85, -8.24, 31.84], [1.86, -9.79, 31.78], [1.74, -6.9, 30.95], [1.02, -5.34, 31.33], [-1.84, -6.96, 30.89], [-0.73, -8.72, 31.02], [4.12, -14.7, 49.26], [3.16, -12.87, 49.25], [6.11, -11.25, 48.91], [7.1, -12.65, 49.27], [1.24, -13.08, 48.45], [0.39, -11.42, 48.4], [3.36, -9.68, 48.38], [4.44, -11.52, 48.2], [2.71, -15.53, 46.47], [1.74, -13.61, 46.39], [4.66, -11.98, 46.32], [5.7, -13.5, 46.32], [5.61, -10.59, 45.53], [4.78, -8.93, 45.46], [1.93, -10.52, 45.4], [3.08, -12.35, 45.32], [7.09, -13.0, 43.58], [6.08, -11.1, 43.54], [3.27, -12.79, 43.46], [4.29, -14.33, 43.39], [4.2, -11.4, 42.63], [3.39, -9.74, 42.56], [0.53, -11.37, 42.47], [1.69, -13.19, 42.43], [5.67, -13.82, 40.68], [4.67, -11.91, 40.63], [1.85, -13.6, 40.55], [2.87, -15.15, 40.48], [2.78, -12.22, 39.72], [1.97, -10.56, 39.65], [4.88, -8.86, 39.57], [6.03, -10.68, 39.52], [4.26, -14.63, 37.77], [3.25, -12.73, 37.73], [6.2, -11.09, 37.65], [7.22, -12.64, 37.58], [1.37, -13.04, 36.82], [0.56, -11.37, 36.74], [3.47, -9.67, 36.66], [4.62, -11.49, 36.62], [2.83, -15.45, 34.88], [1.83, -13.53, 34.81], [4.8, -11.89, 34.74], [5.81, -13.45, 34.66], [5.74, -10.54, 33.88], [4.93, -8.87, 33.88], [2.04, -10.49, 33.8], [3.22, -12.29, 33.72], [7.22, -12.87, 31.99], [6.17, -10.99, 31.82], [3.38, -12.64, 31.78], [4.35, -14.23, 31.73], [4.33, -11.33, 30.91], [3.59, -9.77, 31.29], [0.62, -11.21, 30.86], [1.76, -12.99, 30.9]], "relaxed_positions_A": [[1.95, -12.18, 6.73], [1.91, -7.77, 8.71], [0.01, -11.08, 8.67], [5.74, -9.99, 10.13], [1.94, -9.97, 10.13], [3.86, -8.86, 11.57], [1.9, -12.21, 11.57], [1.92, -7.76, 13.85], [0.0, -11.09, 13.85], [3.84, -8.87, 16.12], [1.92, -12.2, 16.12], [0.0, -13.31, 17.56], [1.92, -9.98, 17.56], [1.92, -7.76, 19.01], [0.0, -11.09, 19.01], [3.84, -8.87, 21.28], [1.92, -12.2, 21.28], [1.87, -7.82, 23.61], [0.02, -11.14, 23.68], [5.75, -10.07, 25.13], [1.88, -10.0, 25.07], [3.8, -8.86, 26.5], [1.86, -12.25, 26.67], [-0.25, -10.98, 28.2], [0.03, -8.85, 6.73], [-0.02, -4.44, 8.71], [-1.91, -7.75, 8.67], [3.82, -6.66, 10.13], [0.02, -6.64, 10.13], [1.94, -5.53, 11.57], [-0.02, -8.88, 11.57], [0.0, -4.44, 13.85], [-1.92, -7.76, 13.85], [1.92, -5.55, 16.12], [0.0, -8.87, 16.12], [-1.92, -9.98, 17.56], [0.0, -6.65, 17.56], [0.0, -4.44, 19.01], [-1.92, -7.76, 19.01], [1.92, -5.55, 21.28], [0.0, -8.87, 21.28], [0.0, -4.44, 23.42], [-1.92, -7.84, 23.45], [3.81, -6.68, 25.0], [-0.05, -6.63, 24.85], [1.9, -5.51, 26.34], [-0.13, -8.86, 26.53], [-2.34, -7.53, 28.1], [-1.89, -5.52, 6.73], [5.75, -14.42, 8.71], [-3.83, -4.43, 8.67], [1.9, -3.34, 10.13], [-1.9, -3.32, 10.13], [0.02, -2.21, 11.57], [-1.94, -5.56, 11.57], [-1.92, -1.11, 13.85], [-3.84, -4.44, 13.85], [0.0, -2.22, 16.12], [-1.92, -5.55, 16.12], [-3.84, -6.65, 17.56], [-1.92, -3.33, 17.56], [-1.92, -1.11, 19.01], [-3.84, -4.44, 19.01], [0.0, -2.22, 21.28], [-1.92, -5.55, 21.28], [5.8, -14.33, 23.48], [-3.82, -4.38, 23.46], [1.89, -3.29, 24.85], [-1.89, -3.22, 24.89], [0.06, -2.24, 26.33], [-1.9, -5.59, 26.23], [-1.62, -3.54, 28.66], [3.87, -15.51, 6.73], [3.83, -11.1, 8.71], [1.94, -14.41, 8.67], [7.67, -13.32, 10.13], [3.86, -13.3, 10.13], [5.78, -12.19, 11.57], [3.82, -15.54, 11.57], [3.84, -11.09, 13.85], [1.92, -14.42, 13.85], [5.76, -12.2, 16.12], [3.84, -15.53, 16.12], [0.0, 0.0, 17.56], [3.84, -13.31, 17.56], [3.84, -11.09, 19.01], [1.92, -14.42, 19.01], [5.76, -12.2, 21.28], [3.84, -15.53, 21.28], [3.78, -11.1, 23.69], [1.94, -14.38, 23.64], [1.95, -16.6, 25.09], [3.92, -13.35, 25.07], [5.79, -12.22, 26.54], [-3.74, -2.25, 26.43], [2.16, -14.13, 28.64], [-1.0, -5.83, 49.27], [-1.96, -4.0, 49.27], [0.99, -2.38, 48.92], [1.98, -3.79, 49.28], [-3.88, -4.21, 48.46], [2.95, -15.86, 48.42], [5.93, -14.12, 48.39], [-0.68, -2.65, 48.21], [-2.41, -6.66, 46.48], [-3.38, -4.74, 46.41], [-0.46, -3.11, 46.33], [0.58, -4.63, 46.33], [0.49, -1.72, 45.54], [7.34, -13.37, 45.47], [4.49, -14.96, 45.41], [-2.04, -3.48, 45.34], [1.97, -4.13, 43.6], [0.96, -2.23, 43.55], [-1.86, -3.92, 43.47], [-0.83, -5.46, 43.4], [-0.92, -2.53, 42.64], [5.95, -14.18, 42.57], [3.1, -15.81, 42.48], [-3.43, -4.32, 42.44], [0.55, -4.95, 40.69], [-0.45, -3.04, 40.64], [-3.27, -4.73, 40.56], [-2.25, -6.28, 40.49], [-2.34, -3.35, 39.73], [4.53, -15.0, 39.66], [7.45, -13.3, 39.58], [0.91, -1.81, 39.53], [-0.87, -5.76, 37.78], [-1.87, -3.86, 37.74], [1.08, -2.22, 37.66], [2.1, -3.77, 37.59], [-3.75, -4.17, 36.83], [3.12, -15.81, 36.76], [6.03, -14.11, 36.67], [-0.5, -2.62, 36.63], [-2.29, -6.57, 34.89], [-3.31, -4.67, 34.81], [-0.33, -3.01, 34.75], [0.69, -4.56, 34.67], [0.6, -1.66, 33.87], [7.49, -13.3, 33.87], [4.57, -14.9, 33.78], [-1.91, -3.4, 33.75], [2.11, -4.02, 32.01], [1.05, -2.17, 31.8], [-1.75, -3.79, 31.86], [-0.75, -5.35, 31.74], [-0.85, -2.44, 30.93], [6.11, -14.17, 31.31], [3.23, -15.79, 30.81], [-3.3, -4.2, 30.92], [1.56, -10.26, 49.27], [0.6, -8.44, 49.27], [3.55, -6.82, 48.92], [4.54, -8.22, 49.28], [-1.32, -8.64, 48.46], [-2.17, -6.99, 48.42], [0.8, -5.24, 48.39], [1.88, -7.09, 48.21], [0.15, -11.1, 46.48], [-0.82, -9.18, 46.41], [2.1, -7.54, 46.33], [3.14, -9.07, 46.33], [3.05, -6.16, 45.54], [2.22, -4.49, 45.47], [-0.63, -6.09, 45.41], [0.52, -7.92, 45.34], [4.53, -8.57, 43.6], [3.52, -6.66, 43.55], [0.71, -8.35, 43.47], [1.73, -9.9, 43.4], [1.64, -6.97, 42.64], [0.83, -5.3, 42.57], [-2.02, -6.93, 42.48], [-0.87, -8.75, 42.44], [3.11, -9.38, 40.69], [2.11, -7.48, 40.64], [-0.71, -9.17, 40.56], [0.31, -10.71, 40.49], [0.23, -7.79, 39.73], [-0.59, -6.12, 39.66], [2.32, -4.42, 39.58], [3.48, -6.24, 39.53], [1.7, -10.2, 37.78], [0.69, -8.3, 37.74], [3.64, -6.66, 37.66], [4.66, -8.2, 37.59], [-1.19, -8.6, 36.83], [-2.0, -6.94, 36.76], [0.91, -5.24, 36.67], [2.06, -7.06, 36.63], [0.29, -11.02, 34.89], [-0.73, -9.11, 34.81], [2.24, -7.46, 34.76], [3.26, -9.01, 34.68], [3.16, -6.09, 33.92], [2.37, -4.42, 33.89], [-0.52, -6.06, 33.8], [0.67, -7.84, 33.76], [4.67, -8.48, 32.04], [3.58, -6.63, 31.87], [0.85, -8.23, 31.83], [1.87, -9.79, 31.78], [1.73, -6.9, 30.94], [1.02, -5.34, 31.32], [-1.84, -6.96, 30.88], [-0.73, -8.72, 31.03], [4.12, -14.7, 49.27], [3.16, -12.88, 49.27], [6.12, -11.25, 48.92], [7.11, -12.66, 49.28], [1.24, -13.08, 48.46], [0.39, -11.42, 48.42], [3.37, -9.68, 48.39], [4.45, -11.52, 48.21], [2.71, -15.53, 46.48], [1.74, -13.61, 46.41], [4.66, -11.98, 46.33], [5.7, -13.5, 46.33], [5.61, -10.59, 45.54], [4.78, -8.93, 45.47], [1.93, -10.53, 45.41], [3.09, -12.35, 45.34], [7.09, -13.0, 43.6], [6.08, -11.1, 43.55], [3.27, -12.79, 43.47], [4.29, -14.33, 43.4], [4.2, -11.4, 42.64], [3.39, -9.74, 42.57], [0.54, -11.37, 42.48], [1.69, -13.19, 42.44], [5.67, -13.82, 40.69], [4.67, -11.92, 40.64], [1.85, -13.61, 40.56], [2.87, -15.15, 40.49], [2.79, -12.22, 39.73], [1.97, -10.56, 39.66], [4.88, -8.86, 39.58], [6.04, -10.68, 39.53], [4.26, -14.64, 37.78], [3.25, -12.73, 37.74], [6.2, -11.1, 37.66], [7.22, -12.64, 37.59], [1.37, -13.04, 36.83], [0.56, -11.38, 36.76], [3.47, -9.68, 36.67], [4.62, -11.5, 36.63], [2.84, -15.46, 34.89], [1.83, -13.54, 34.81], [4.8, -11.89, 34.74], [5.82, -13.45, 34.67], [5.73, -10.54, 33.89], [4.94, -8.87, 33.89], [2.05, -10.49, 33.8], [3.23, -12.3, 33.72], [7.22, -12.88, 32.0], [6.17, -10.99, 31.82], [3.37, -12.63, 31.77], [4.35, -14.23, 31.72], [4.33, -11.33, 30.9], [3.6, -9.77, 31.29], [0.62, -11.21, 30.87], [1.76, -12.99, 30.9]], "largest_force_eV_per_A": 0.032}, "notes_on_the_results": {"warnings": ["TlInS₂'s bare levels, and so the dipole, are those of its partly filled plane, and may be far from a real surface's. So may the line-up, where the crystals hardly bond.", "The joined cell has rearranged, moving an atom of Tl in TlInS₂ by 2.4 Å, and another search could end elsewhere.", "Alone, the slab of TlInS₂ has rearranged, moving an atom of Tl by 2.3 Å, much as in the joined cell. Its bare levels are that slab's, and the work is measured against it."]}, "run_times": ["structure search with the learned potential PET-MAD and D3 (264 atoms): 944 s on 16 vCPUs (AMD EPYC).", "r²SCAN+rVV10 potentials and edges of a bulk crystal in our DFT code, 2 runs (8 atoms): 5 s each on 16 vCPUs (AMD EPYC).", "HSE06 band edges of a bulk crystal in our DFT code, 2 runs (8 atoms): 9 to 12 s each on 16 vCPUs (AMD EPYC).", "r²SCAN+rVV10 relaxation of a slab in our DFT code (264 atoms): 568 s on 60 vCPUs (Intel Xeon).", "r²SCAN+rVV10 single point of a slab in our DFT code (264 atoms): 297 s on 60 vCPUs (Intel Xeon).", "r²SCAN+rVV10 relaxation of a slab in our DFT code, 2 runs (96 to 168 atoms): 176 to 195 s each on 16 vCPUs (AMD EPYC).", "r²SCAN+rVV10 single point of a slab in our DFT code, 2 runs (96 to 168 atoms): 66 to 80 s each on 16 vCPUs (AMD EPYC)."]}